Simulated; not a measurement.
{"series": "O replaced by 2 X (2.9 per nm², or 4/7 for each (1×1) cell of the unreconstructed face), on bare α-Al₂O₃(0001)", "what_changes": "the halogen X", "about": "These values are gathered from the members' own records, and the series may have further members that aren't given here. A pair of members is compared in the methods that have both. The methods disagree on it if two put it in opposite orders, each by more than any stated margin, and it's otherwise too close to tell if one is within that margin. Signs are counted likewise. A percentage is null where the mean size is within the margin. Agreement between methods doesn't show that they're right.", "quantities": [{"quantity": "the mean energy of O(surface) + 2 HX(g) → 2 X(surface) + H₂O(g), in eV", "methods_and_checks": ["r²SCAN+rVV10, on the lowest structures that a search on learned potentials and DFT's relaxations found. A mean or a change counts from the starting surface. RPBE, rev-vdW-DF2 and HSE06 are single points on the r²SCAN+rVV10 structures and lattice, and of those only rev-vdW-DF2 has dispersion. The cell keeps the untreated lattice, so a modified layer can be strained. Energies have no zero-point, thermal or spin–orbit terms, and none is a barrier. These values haven't been checked against measurements."], "members": [{"member": "F", "note": "Back bonds broken in the cell, besides those of the atoms that were exchanged: 0. Added atoms that lie beneath a neighbour: 1. Atoms other than H, N, O, S and halogens that lie over 1.2 Å from the starting places that they best match: 1 Al (up to 7.3 Å). New bonds among the surface's own atoms: 3 Al–O.", "r²SCAN+rVV10": -2.96, "RPBE": -2.59, "rev-vdW-DF2": -2.74, "HSE06": -2.72}, {"member": "Cl", "note": "Back bonds broken in the cell, besides those of the atoms that were exchanged: 5. Added atoms that lie beneath a neighbour: 0. Atoms other than H, N, O, S and halogens that lie over 1.2 Å from the starting places that they best match: 5 Al (up to 3.7 Å; 1 lifted by over 1.5 Å, and at most 2.2). New bonds among the surface's own atoms: 9 Al–O.", "r²SCAN+rVV10": -1.69, "RPBE": -1.64, "rev-vdW-DF2": -1.63, "HSE06": -1.61}, {"member": "Br", "note": "Back bonds broken in the cell, besides those of the atoms that were exchanged: 5. Added atoms that lie beneath a neighbour: 0. Atoms other than H, N, O, S and halogens that lie over 1.2 Å from the starting places that they best match: 5 Al (up to 3.6 Å; 1 lifted by over 1.5 Å, and at most 2.1). New bonds among the surface's own atoms: 8 Al–O.", "r²SCAN+rVV10": -1.66, "RPBE": -1.6, "rev-vdW-DF2": -1.6, "HSE06": -1.55}], "agreement": {"margin": 0.03, "all methods": {"on_each_member's_sign": {"agree": 3, "disagree": 0}, "on_each_pair's_order": {"agree": 2, "disagree": 0, "too_close_to_tell": 1}}, "RPBE against r²SCAN+rVV10": {"on_each_member's_sign": {"agree": 3, "disagree": 0}, "on_each_pair's_order": {"agree": 2, "disagree": 0, "too_close_to_tell": 1}, "mean_difference": 0.16, "mean_absolute_difference_as_percent_of_the_mean_size": 7.6, "mean_absolute_difference_in_changes_between_members_as_percent_of_their_mean_size": 24.6}, "rev-vdW-DF2 against r²SCAN+rVV10": {"on_each_member's_sign": {"agree": 3, "disagree": 0}, "on_each_pair's_order": {"agree": 2, "disagree": 0, "too_close_to_tell": 1}, "mean_difference": 0.113, "mean_absolute_difference_as_percent_of_the_mean_size": 5.4, "mean_absolute_difference_in_changes_between_members_as_percent_of_their_mean_size": 12.3}, "HSE06 against r²SCAN+rVV10": {"on_each_member's_sign": {"agree": 3, "disagree": 0}, "on_each_pair's_order": {"agree": 2, "disagree": 0, "too_close_to_tell": 1}, "mean_difference": 0.143, "mean_absolute_difference_as_percent_of_the_mean_size": 6.8, "mean_absolute_difference_in_changes_between_members_as_percent_of_their_mean_size": 12.3}}}, {"quantity": "the rise of the vacuum level over the slab's inside, in eV", "methods_and_checks": ["r²SCAN+rVV10, on the lowest structures that a search on learned potentials and DFT's relaxations found. A mean or a change counts from the starting surface. RPBE, rev-vdW-DF2 and HSE06 are single points on the r²SCAN+rVV10 structures and lattice, and of those only rev-vdW-DF2 has dispersion. The cell keeps the untreated lattice, so a modified layer can be strained. Energies have no zero-point, thermal or spin–orbit terms, and none is a barrier. These values haven't been checked against measurements. A rebuilt layer's shift of levels depends on the structure that its search ended in, which all the methods share. In 76 such layers a second search moved it by a mean 22% (0.24 eV) in r²SCAN+rVV10, and by up to 2 eV, with a change of sign. It moved 78 plain overlayers' shifts by a mean 4%, and seven of those by 0.05 to 0.5 eV."], "members": [{"member": "F", "r²SCAN+rVV10": 0.9, "RPBE": 0.9, "rev-vdW-DF2": 0.86, "HSE06": 0.97}, {"member": "Cl", "r²SCAN+rVV10": 2.08, "RPBE": 2.05, "rev-vdW-DF2": 1.94, "HSE06": 2.14}, {"member": "Br", "r²SCAN+rVV10": 2.44, "RPBE": 2.36, "rev-vdW-DF2": 2.24, "HSE06": 2.49}], "agreement": {"margin": 0.03, "all methods": {"on_each_member's_sign": {"agree": 3, "disagree": 0}, "on_each_pair's_order": {"agree": 3, "disagree": 0}}, "RPBE against r²SCAN+rVV10": {"on_each_member's_sign": {"agree": 3, "disagree": 0}, "on_each_pair's_order": {"agree": 3, "disagree": 0}, "mean_difference": -0.0367, "mean_absolute_difference_as_percent_of_the_mean_size": 2.0, "mean_absolute_difference_in_changes_between_members_as_percent_of_their_mean_size": 5.2}, "rev-vdW-DF2 against r²SCAN+rVV10": {"on_each_member's_sign": {"agree": 3, "disagree": 0}, "on_each_pair's_order": {"agree": 3, "disagree": 0}, "mean_difference": -0.127, "mean_absolute_difference_as_percent_of_the_mean_size": 7.0, "mean_absolute_difference_in_changes_between_members_as_percent_of_their_mean_size": 10.4}, "HSE06 against r²SCAN+rVV10": {"on_each_member's_sign": {"agree": 3, "disagree": 0}, "on_each_pair's_order": {"agree": 3, "disagree": 0}, "mean_difference": 0.06, "mean_absolute_difference_as_percent_of_the_mean_size": 3.3, "mean_absolute_difference_in_changes_between_members_as_percent_of_their_mean_size": 1.3}}}, {"quantity": "the energy to take off AlX₃(g), in eV", "methods_and_checks": ["r²SCAN+rVV10. Each value is one local removal from the lowest structure that a search found, with ligands from within 5 Å. What stays behind was only relaxed, so a value is an upper bound, and can jump by several eV between members with the atom that was within reach and how well its hole heals. All the methods share those structures, so their agreement doesn't make such a jump a trend in etching. None has been checked against a measurement. RPBE, rev-vdW-DF2 and HSE06 are single points on the r²SCAN+rVV10 structures and lattice, and of those only rev-vdW-DF2 has dispersion. The cell keeps the untreated lattice, so a modified layer can be strained. Energies have no zero-point, thermal or spin–orbit terms, and none is a barrier."], "members": [{"member": "F", "note": "Bonds cut: 3 Al–O and 3 Al–F. It had 3 of its 3 ligands already.", "r²SCAN+rVV10": 5.8, "RPBE": 4.31, "rev-vdW-DF2": 5.26, "HSE06": 5.08}, {"member": "Cl", "note": "Bonds cut: 3 Al–O and 4 Al–Cl. It had 2 of its 3 ligands, and took 1 from other atoms.", "r²SCAN+rVV10": 5.73, "RPBE": 3.56, "rev-vdW-DF2": 5.22, "HSE06": 4.75}, {"member": "Br", "note": "Bonds cut: 2 Al–O and 2 Al–Br. It had 2 of its 3 ligands, and took 1 from other atoms.", "r²SCAN+rVV10": 5.46, "RPBE": 3.6, "rev-vdW-DF2": 5.08, "HSE06": 4.43}], "agreement": {"margin": 0.03, "all methods": {"on_each_member's_sign": {"agree": 3, "disagree": 0}, "on_each_pair's_order": {"agree": 2, "disagree": 1}}, "RPBE against r²SCAN+rVV10": {"on_each_member's_sign": {"agree": 3, "disagree": 0}, "on_each_pair's_order": {"agree": 2, "disagree": 1}, "mean_difference": -1.84, "mean_absolute_difference_as_percent_of_the_mean_size": 32.5, "mean_absolute_difference_in_changes_between_members_as_percent_of_their_mean_size": 200.0}, "rev-vdW-DF2 against r²SCAN+rVV10": {"on_each_member's_sign": {"agree": 3, "disagree": 0}, "on_each_pair's_order": {"agree": 3, "disagree": 0}, "mean_difference": -0.477, "mean_absolute_difference_as_percent_of_the_mean_size": 8.4, "mean_absolute_difference_in_changes_between_members_as_percent_of_their_mean_size": 47.1}, "HSE06 against r²SCAN+rVV10": {"on_each_member's_sign": {"agree": 3, "disagree": 0}, "on_each_pair's_order": {"agree": 3, "disagree": 0}, "mean_difference": -0.91, "mean_absolute_difference_as_percent_of_the_mean_size": 16.1, "mean_absolute_difference_in_changes_between_members_as_percent_of_their_mean_size": 91.2}}}]}